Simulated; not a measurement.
{"material": "P-3m1 NiTe₂(0001) on Pmn2₁ Cu₂CdSiSe₄(010)", "family": "metals on semiconductors and insulators", "design": {"substrate": "Cu2CdSiSe4", "film": "NiTe2", "fit": 1}, "method": "One abrupt interface between two stoichiometric slabs in vacuum, at 0 K, with the film strained to the substrate. Indices are on the axes of each space group's standard setting. Each crystal was relaxed beforehand in r²SCAN+rVV10 in VASP. The learned potential PET-MAD ranked its faces and endings, and with D3 chose the arrangement, and but for magnetic metals and some other magnets set the film's thinning and inner displacements and each slab's far face, which DFT holds as they are. r²SCAN+rVV10 in our DFT code (PAW, 480 eV, dipole correction) relaxed up to 6 Å on each side of the interface, and the same atoms of each slab alone, for up to three pairs of endings. The values are those of the pair with the highest work of separation less the cost of its two cuts, which is the potential's less what the bare slabs gain in DFT. Band edges are those of the unstrained bulk crystals in HSE06, plus any spin–orbit shift from r²SCAN in VASP, lined up by the atoms' potentials in each slab's middle, and followed to the interface along any field there.", "check_against_measurements": {"summary": "The barriers were compared with published measurements on 249 pairs, whatever face was measured and with a pair's two barriers related by its measured gap, and were 0.45 eV off for electrons and 0.53 for holes (root mean square), with the largest misses on wide gaps. Their differences between two substrates under one metal beat predicting none, though for electrons only narrowly without the gaps of over 5 eV, but those between two metals on one substrate didn't: they were 0.44 eV off against 0.38, though 70% of those measured at 0.2 eV or more had the right sign. The works were compared with those of 62 pairs, mostly from liquid drops on ceramics or glass and then raised by 28% (the median by which the solid metals' calculated surface energies exceed their liquids' measured surface tensions), and were 0.76 J/m² too high on average, most of all on nitrides, SiC and diamond, and their differences were worse than predicting none (1.04 against 0.54 J/m²). The dipole is unchecked. Where two metals' barriers were calculated to differ by 0.65 eV or more, the measured difference was typically a third of that, so a ranking of metals is the calculation's, and may not hold in real contacts. The 25 electron barriers that were calculated at 0.6 eV or less, with 1.5 eV or more for holes, were 0.5 eV too low on average. About a fifth of the library was added after this comparison: most of its magnets, ordered alloys and semimetals, every crystal of over 24 atoms, and those with Pr, Nd or a noble gas. Eleven electron barriers with those metals, seven of them Cr's, were then 0.77 eV off, or 0.43 without Cr on BN, which was 2.2 eV too low. Three more were stopped unfinished.", "properties": {"electron barrier": {"bar": "missed, with an error in a change of substrate of 0.63 eV, against a bar of 0.40 and 1.31 for predicting no change", "least_change_taken_as_resolved": "0.65 eV"}, "hole barrier": {"bar": "missed, with an error in a change of substrate of 0.80 eV, against a bar of 0.40 and 1.71 for predicting no change", "least_change_taken_as_resolved": "0.8 eV"}}, "failed": {"a barrier's change between two metals on one substrate": "an error of 0.44 eV, against a bar of 0.40 and 0.38 for predicting no change", "work of separation": "an error in a change of 1.04 J/m², against a bar of 0.45 and 0.54 for predicting no change"}}, "known_limit": "Against measurements of liquid metals on crystals with a gap, this method's works of separation did worse than predicting no change. They are those of ideal, clean faces, and can be many times the measured ones, above all on diamond, SiC and nitrides.", "warnings": ["Nothing tests how far the two crystals would react in time, or whether this interface could be grown. Other faces, endings or oxygen contents can give very different values."], "substrate": {"formula": "Cu2CdSiSe4", "space_group": "Pmn2_1", "lattice_lengths_A": [7.989, 6.775, 6.556], "face": "(010)", "cells_in_the_ending": 1, "outer_planes_before_relaxing": "Cu₂Se₂, SiSe at 1.0 Å, CdSe at 1.3 Å", "on_the_relaxed_bare_face": "each element's outermost atom lies at a depth of 0.0 Å for Se, 0.8 Å for Cu, 1.2 Å for Si and 1.3 Å for Cd", "hse06_gap_eV": 1.57, "r2scan_rvv10_gap_without_spin_orbit_coupling_eV": 0.8, "spin_orbit_coupling_included": true, "bare_ionisation_energy_eV": 5.58, "bare_electron_affinity_eV": 4.01}, "film": {"formula": "NiTe2", "space_group": "P-3m1", "lattice_lengths_A": [3.849, 3.849, 5.288], "face": "(0001)", "cells_in_the_ending": 1, "outer_planes_before_relaxing": "Te, Ni at 1.3 Å, Te at 2.6 Å", "on_the_relaxed_bare_face": "each element's outermost atom lies at a depth of 0.0 Å for Te and 1.3 Å for Ni", "note": "The lattice lengths are the unstrained crystal's, and the bare levels the strained film's.", "bare_work_function_eV": 4.7}, "fit": "4 cells of NiTe₂(0001) on 1 of Cu₂CdSiSe₄(010), with [1-100] along [001], in 52.4 Å² and 100 atoms; the film is strained by +3.8% and −1.7% in the plane and −1.2% along its normal", "values": {"electron_barrier_eV": 0.75, "hole_barrier_eV": 0.82, "work_of_separation_J_per_m2": 0.45, "shortest_distance_across_A": 2.6, "interface_dipole_eV": -0.06}, "standard_errors": {}, "definitions": {"electron_barrier_eV": "The substrate's conduction edge less the Fermi level.", "hole_barrier_eV": "The Fermi level less the substrate's valence edge.", "work_of_separation_J_per_m2": "The energy to part the interface into two relaxed slabs, with the film still strained.", "shortest_distance_across_A": "The shortest distance between an atom of the substrate and one of the film.", "interface_dipole_eV": "How far joining raises the film's levels against the substrate's, from where a common vacuum level puts them."}, "search": ["the learned potential PET-MAD, with D3's dispersion, relaxed 32 placings, and has a work of separation of 0.48 J/m² for this one", "Cu₂CdSiSe₄ ends, before relaxing and in one cell of its face, in Cu₂Se₂, SiSe at 1.0 Å, CdSe at 1.3 Å", "NiTe₂ ends, before relaxing and in one cell of its face, in Te, Ni at 1.3 Å, Te at 2.6 Å"], "other_endings": [], "bonding": "shortest distance across 2.60 Å (Te–Cu, the film's atom first); contacts within 1.17 times their covalent radii and 0.7 Å of both atoms' shortest: Te–Cu 3.8 per nm² at 2.60 Å", "structure": {"cell_A": [[6.556, 0.0, 0.0], [0.0, 7.989, 0.0], [0.0, 0.0, 53.76]], "symbols": "Se Se Cu Cu Se Si Cd Se Se Cd Si Se Cu Cu Se Se Se Se Cu Cu Se Si Cd Se Se Cd Si Se Cu Cu Se Se Se Se Cu Cu Se Si Cd Se Se Cd Si Se Cu Cu Se Se Se Se Cu Cu Se Si Cd Se Se Cd Si Se Cu Cu Se Se Te Ni Te Te Ni Te Te Ni Te Te Ni Te Te Ni Te Te Ni Te Te Ni Te Te Ni Te Te Ni Te Te Ni Te Te Ni Te Te Ni Te", "substrate_atoms": 64, "positions_from_the_learned_potential_A": [[5.72, 2.19, 6.57], [5.72, 5.81, 6.57], [3.56, 2.04, 7.4], [3.55, 5.95, 7.41], [2.25, 3.99, 7.39], [6.5, 4.0, 7.72], [6.41, 0.01, 7.91], [2.56, 7.99, 8.0], [5.91, 4.0, 9.96], [3.24, 3.99, 9.9], [3.23, 0.0, 10.19], [5.52, 0.0, 10.39], [0.0, 2.01, 11.14], [0.0, 5.98, 11.14], [2.39, 1.82, 11.27], [2.39, 6.17, 11.27], [5.67, 2.17, 13.39], [5.67, 5.81, 13.39], [3.28, 1.99, 13.52], [3.28, 6.0, 13.52], [2.24, 3.99, 14.31], [6.5, 3.99, 14.51], [6.53, 0.0, 14.68], [2.63, 0.0, 14.71], [5.9, 3.99, 16.73], [3.25, 3.99, 16.75], [3.23, 0.0, 16.92], [5.52, 0.0, 17.12], [0.0, 2.01, 17.91], [0.0, 5.98, 17.91], [2.39, 1.82, 18.04], [2.39, 6.17, 18.04], [5.67, 2.17, 20.17], [5.67, 5.81, 20.17], [3.28, 1.99, 20.3], [3.28, 6.0, 20.3], [2.24, 3.99, 21.09], [6.5, 3.99, 21.29], [6.53, 0.0, 21.46], [2.63, 0.0, 21.48], [5.9, 3.99, 23.5], [3.25, 3.99, 23.53], [3.23, 0.0, 23.7], [5.52, 0.0, 23.9], [0.0, 2.01, 24.69], [0.0, 5.98, 24.69], [2.39, 1.82, 24.82], [2.39, 6.17, 24.82], [5.67, 2.17, 26.94], [5.67, 5.81, 26.94], [3.29, 1.98, 27.06], [3.29, 6.01, 27.06], [2.22, 3.99, 27.77], [6.5, 3.99, 28.07], [6.52, 7.99, 28.24], [2.61, 7.99, 28.18], [5.89, 3.99, 30.31], [3.25, 3.99, 30.17], [3.19, 0.0, 30.38], [5.5, 7.98, 30.67], [0.04, 1.97, 31.43], [0.05, 6.01, 31.43], [2.42, 1.84, 31.48], [2.43, 6.15, 31.48], [4.97, 3.98, 47.19], [3.92, 1.98, 45.89], [6.14, 1.99, 44.63], [5.14, 3.99, 41.93], [4.07, 1.99, 40.65], [6.27, 1.99, 39.36], [5.29, 3.98, 36.71], [4.21, 2.0, 35.44], [6.37, 2.01, 34.05], [4.97, 7.98, 47.19], [3.92, 5.98, 45.89], [6.14, 5.98, 44.63], [5.14, 7.98, 41.93], [4.07, 5.99, 40.65], [6.27, 5.98, 39.36], [5.28, 7.98, 36.68], [4.21, 5.97, 35.44], [6.37, 5.95, 34.05], [1.69, 5.98, 47.19], [0.64, 3.98, 45.89], [2.86, 3.98, 44.63], [1.86, 5.99, 41.93], [0.79, 3.99, 40.65], [3.0, 3.99, 39.36], [1.97, 5.98, 36.65], [0.92, 3.98, 35.36], [3.19, 3.99, 34.17], [1.69, 1.99, 47.19], [0.64, 7.98, 45.89], [2.86, 7.98, 44.63], [1.86, 1.99, 41.93], [0.79, 7.98, 40.65], [3.0, 7.98, 39.36], [1.97, 1.98, 36.65], [0.92, 7.98, 35.33], [3.21, 7.98, 34.2]], "relaxed_positions_A": [[5.72, 2.19, 6.57], [5.72, 5.81, 6.57], [3.56, 2.04, 7.4], [3.55, 5.95, 7.41], [2.25, 3.99, 7.39], [6.5, 4.0, 7.72], [6.41, 0.01, 7.91], [2.56, 7.99, 8.0], [5.91, 4.0, 9.96], [3.24, 3.99, 9.9], [3.23, 0.0, 10.19], [5.52, 0.0, 10.39], [0.0, 2.01, 11.14], [0.0, 5.98, 11.14], [2.39, 1.82, 11.27], [2.39, 6.17, 11.27], [5.67, 2.17, 13.39], [5.67, 5.81, 13.39], [3.28, 1.99, 13.52], [3.28, 6.0, 13.52], [2.24, 3.99, 14.31], [6.5, 3.99, 14.51], [6.53, 0.0, 14.68], [2.63, 0.0, 14.71], [5.9, 3.99, 16.73], [3.25, 3.99, 16.75], [3.23, 0.0, 16.92], [5.52, 0.0, 17.12], [0.0, 2.01, 17.91], [0.0, 5.98, 17.91], [2.39, 1.82, 18.04], [2.39, 6.17, 18.04], [5.67, 2.17, 20.17], [5.67, 5.81, 20.17], [3.28, 1.99, 20.3], [3.28, 6.0, 20.3], [2.24, 3.99, 21.09], [6.5, 3.99, 21.29], [6.53, 0.0, 21.46], [2.63, 0.0, 21.48], [5.9, 3.99, 23.5], [3.25, 3.99, 23.53], [3.23, 0.0, 23.7], [5.52, 0.0, 23.9], [0.0, 2.01, 24.69], [0.0, 5.98, 24.69], [2.39, 1.82, 24.82], [2.39, 6.17, 24.82], [5.67, 2.17, 26.94], [5.67, 5.81, 26.94], [3.29, 1.99, 27.05], [3.29, 6.0, 27.05], [2.23, 3.99, 27.79], [6.5, 3.99, 28.08], [6.53, 7.99, 28.24], [2.62, 7.99, 28.16], [5.9, 3.99, 30.32], [3.25, 3.99, 30.2], [3.2, -0.0, 30.37], [5.5, 7.98, 30.66], [0.02, 1.97, 31.47], [0.02, 6.01, 31.47], [2.42, 1.83, 31.48], [2.42, 6.16, 31.48], [4.96, 3.98, 47.18], [3.9, 1.99, 45.88], [6.12, 1.99, 44.62], [5.12, 3.99, 41.92], [4.05, 1.99, 40.64], [6.26, 1.99, 39.35], [5.3, 3.99, 36.76], [4.21, 2.0, 35.46], [6.36, 2.02, 34.06], [4.96, 7.98, 47.18], [3.9, 5.98, 45.88], [6.12, 5.98, 44.62], [5.12, 7.98, 41.92], [4.05, 5.99, 40.64], [6.26, 5.99, 39.35], [5.29, 7.98, 36.71], [4.21, 5.97, 35.46], [6.36, 5.95, 34.06], [1.68, 5.98, 47.18], [0.62, 3.98, 45.88], [2.84, 3.98, 44.62], [1.85, 5.99, 41.92], [0.77, 3.99, 40.64], [2.98, 3.99, 39.35], [1.98, 5.98, 36.67], [0.91, 3.98, 35.38], [3.17, 3.99, 34.18], [1.68, 1.99, 47.18], [0.62, 7.98, 45.88], [2.84, 7.98, 44.62], [1.85, 1.99, 41.92], [0.77, 7.98, 40.64], [2.98, 7.98, 39.35], [1.98, 1.99, 36.67], [0.91, 7.98, 35.34], [3.19, 7.98, 34.23]], "largest_force_eV_per_A": 0.023}, "run_times": ["structure search with the learned potential PET-MAD and D3 (100 atoms): 110 s on 16 vCPUs (AMD EPYC).", "r²SCAN+rVV10 potentials and edges of a bulk crystal in our DFT code (16 atoms): 9 s on 16 vCPUs (AMD EPYC).", "HSE06 band edges of a bulk crystal in our DFT code (16 atoms): 16 s on 16 vCPUs (AMD EPYC).", "r²SCAN+rVV10 relaxation of a slab in our DFT code, 3 runs (36 to 100 atoms): 24 to 190 s each on 16 vCPUs (AMD EPYC).", "r²SCAN+rVV10 single point of a slab in our DFT code, 3 runs (36 to 100 atoms): 64 to 339 s each on 16 vCPUs (AMD EPYC)."]}